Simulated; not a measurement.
{"formula": "Hf6Sn2Si", "space_group": "P-62m", "property": "orbital make-up of the electronic states", "method": {"name": "r²SCAN, with Löwdin's projections of the states", "program": "our DFT code", "known_error": "In our tests on 61 crystals, our DFT code and VASP agreed within 0.05 eV on a centre and 1 point on a share nine times in ten, but another choice of orbitals often changes a share by 10 to 60% of itself, and typically moves a centre by 0.1 eV, or by 0.3 for an early metal's d and 0.7 for a metal's p."}, "notes": ["Our DFT code projects the states on free atoms' orbitals, made orthogonal by Löwdin's method, and our own script averages over energy, so counts and shares are approximate.", "A shell's centre is the mean energy of the middle 80% of its filled states, over all its element's atoms, and its marks are the means around their 10% and 90% points. Its count includes its share of the bonds, so a formally empty shell has one too.", "Energies are from the Fermi level, and states are counted down to −17 eV. A shell may have gaps between its marks, so its centre is a mean and needn't be a level. Weight in a distant band can pull a mark far out, and the centre too.", "Densities of states are of both spins, and are converged to about 5%, except beside narrow peaks and in dips. Those at the Fermi level are averaged over about 0.1 eV, so beside a steep edge they take in its tail.", "The rest of the states lies in shells that aren't named, such as most elements' outer s, or in no orbital, as between the atoms. Most metals' empty p shells aren't projected on, so their neighbours' counts and shares take in part of that weight.", "These states are calculated without spin–orbit coupling, which would split Hf 5d and Sn 5p."], "values": {"filled_shells": {"Hf 5d": {"electrons_per_atom": 3.1, "centre_eV": -1.79, "lower_mark_eV": -5.5, "upper_mark_eV": -0.5}, "Sn 5s": {"electrons_per_atom": 1.3, "centre_eV": -8.15, "lower_mark_eV": -9.2, "upper_mark_eV": -5.2}, "Sn 5p": {"electrons_per_atom": 3.0, "centre_eV": -2.94, "lower_mark_eV": -5.0, "upper_mark_eV": -1.2}, "Si 3p": {"electrons_per_atom": 3.0, "centre_eV": -3.3, "lower_mark_eV": -5.0, "upper_mark_eV": -1.7}}, "states_at_the_fermi_level_per_eV_per_atom": 0.33, "mean_states_per_eV_per_atom_in_ranges_from_the_fermi_level": {"−1.5 to 0 eV": 0.93, "−0.3 to 0 eV": 0.38, "0 to 0.3 eV": 0.34, "0 to 1.5 eV": 0.65}, "shares_at_the_fermi_level_percent": {"Hf 5d": 87, "Sn 5p": 7, "Si 3p": 1, "the rest": 5}, "states_at_the_fermi_level_per_eV_per_atom_of_its_element": {"Hf 5d": 0.43, "Sn 5s": 0.004, "Sn 5p": 0.1, "Si 3p": 0.029}}, "structure": {"cell": {"a": 7.559, "c": 3.808}, "sites": [["Hf", "3f", 0.2434, 0, 0], ["Hf", "3g", 0.6095, 0, 0.5], ["Sn", "2c", "1/3", "2/3", 0], ["Si", "1b", 0, 0, 0.5]], "relaxed_in": "r²SCAN", "starting_structure": "a guess, made by putting other elements into another crystal's structure, and relaxing or resizing it with learned potentials"}, "ground_state": {"method": "r²SCAN", "program": "our DFT code", "energy_above_hull_meV_per_atom": 0, "magnetic_order": "none"}, "notes_on_the_results": {"notes": ["Within 1.5 eV of the Fermi level the density of states, per eV and atom and averaged over about 0.1 eV, is highest (1.58) at −1.10 eV. It stays above half of that from −1.28 to −0.48 eV. Within 1.5 eV of the Fermi level it is lowest (0.30) at +0.35 eV."]}, "run_times": {"this_property": ["Our DFT code, r²SCAN single point with density of states (9 atoms, 324 k-points, 1,700-point k-mesh for the density of states): 31 s on 16 vCPUs (AMD EPYC)."]}}